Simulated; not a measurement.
{"subject": "The ideal tensile strength of the Σ7 (321)[-111] symmetric tilt boundary of Cu (fcc)", "series": ["Tensile strength of grain boundaries in Cu (fcc): symmetric tilt about [-111]", "Tensile strength of grain boundaries in Cu (fcc): symmetric tilt about [11-2]", "Tensile strength of the Σ7 (321)[-111] symmetric tilt boundary in fcc crystals"], "method": "Plane-wave PAW DFT in VASP 6.6.1 (our patched build, which its runs name), at 0 K, without vibrations or spin–orbit coupling. A periodic bicrystal is stretched along its boundaries' normal, with its width held at the bulk's and no shear strain, and its atoms are relaxed at each step. The strength is the highest normal stress on that path. r²SCAN, PBEsol and RPBE each have a path of their own, on their own lattice and with their own random shaking. The cell is too small for a crack or a dislocation to start locally, so this is an ideal strength, far above a real one. The cell has 50 sites, is 4.4 Å across at its narrowest, and has two equivalent boundaries about 12 Å apart. Their starting form was proposed by a search on potentials, relaxed by DFT in our DFT code, and scaled to VASP's lattice. Strains count from that clean cell's height. The steps are of 3% strain, until the stress has fallen by a fifth, or for three steps after its highest. A bicrystal goes on past such a fall while it has slid more than it has opened, and for up to six steps after its highest while its stress is rising again. Two more, of 1.5% and 0.75%, then start from the highest point so far, and from any earlier peak that it fell a fifth from. Each step's start is shaken by 0.02 Å, and relaxed without symmetry, by an optimiser of ours, to 0.008 eV/Å, or until its stress is 30% under the highest. So a stress that is marked as not fully relaxed shows only where we stopped, and might have fallen to nothing. No test for saddles follows, and the highest point usually lies slightly past an instability. The perfect crystal is stretched along the same direction, but unshaken and in its smallest cell, so no slip or longer wave can lower its strength. The datasets are Cu, the cutoff is 450 eV, and the Gaussian smearing is 0.15 eV. The bicrystal's mesh is 5×7×1. Stresses are corrected for the basis's own (Pulay) stress, which was found from the bulk's energies, and is +0.9 GPa in r²SCAN. The k-points that are listed for the lattice's runs are counted before the crystal's symmetry reduced them. The paths have no spin.", "known_errors": "In our tests, other shaking and a finer k-mesh changed 15 strengths of six boundaries by a median 2%, but one by over 10% (Cu with Bi), and moved Cu's stresses before the peak by up to 9% of its strength, and Al's by about 5%. Merely rerunning an Ir boundary that rearranges changed its strength by up to 12%. Doubling the cell's narrow side lowered the strength of Mo's Σ5 (310) by 11%, and made the Σ3 (111) of Mo and W give way sooner too, but didn't change that of NiAl's Σ5 (310). A second code, our DFT code, with the unstretched cell's height and shear relaxed, gave seven r²SCAN strengths from 5% lower to 0.5% higher. ", "lab_check": "Ideal strengths of grain boundaries have no lab check, as real ones fail from flaws at far lower stresses.", "the_perfect_crystal": {"strain_percent_and_stress_GPa": {"r²SCAN": [[0.0, 0.5], [3.0, 7.1], [6.0, 12.0], [9.0, 15.7], [12.0, 18.5], [15.0, 20.3], [18.0, 21.2], [21.0, 21.8], [24.0, 22.2], [27.0, 22.4], [27.75, 22.4], [28.5, 22.3], [30.0, 22.2], [33.0, 21.8], [36.0, 21.3]], "PBEsol": [[0.0, 0.5], [3.0, 7.3], [6.0, 12.3], [9.0, 16.1], [12.0, 19.0], [15.0, 20.9], [18.0, 21.9], [21.0, 22.6], [24.0, 23.1], [27.0, 23.4], [28.5, 23.4], [29.25, 23.4], [30.0, 23.4], [33.0, 23.1], [36.0, 22.7]], "RPBE": [[0.0, 0.4], [3.0, 5.4], [6.0, 9.1], [9.0, 11.9], [12.0, 14.0], [15.0, 15.3], [18.0, 16.0], [21.0, 16.5], [24.0, 16.8], [27.0, 17.0], [27.75, 17.0], [28.5, 16.9], [30.0, 16.8], [33.0, 16.5], [36.0, 16.1]]}, "strength_GPa": {"r²SCAN": 22.4, "PBEsol": 23.4, "RPBE": 17.0}, "r²SCAN_at_the_highest_stress": {"mean_sideways_stress_GPa": 14.5, "shear_stress_on_the_plane_GPa": 2.6}}, "the_boundary": {"strain_percent_and_stress_GPa": {"r²SCAN": [[0.0, -0.3], [3.0, 5.4], [6.0, 9.7], [9.0, 13.0], [12.0, 15.2], [13.5, 15.6], [14.25, 10.7, "not fully relaxed"], [15.0, 9.5, "not fully relaxed"]], "PBEsol": [[0.0, -0.2], [3.0, 5.6], [6.0, 10.1], [9.0, 13.7], [12.0, 16.4], [15.0, 17.4], [16.5, 17.7], [17.25, 12.3, "not fully relaxed"], [18.0, 12.2, "not fully relaxed"], [21.0, 11.7, "not fully relaxed"], [24.0, 12.2, "not fully relaxed"]], "RPBE": [[0.0, -0.4], [3.0, 3.9], [6.0, 7.2], [9.0, 9.8], [12.0, 11.5], [15.0, 12.2], [15.75, 8.6, "not fully relaxed"], [16.5, 8.5, "not fully relaxed"], [18.0, 8.1, "not fully relaxed"], [21.0, 8.6, "not fully relaxed"], [24.0, 8.2, "not fully relaxed"]]}, "strength_GPa": {"r²SCAN": 15.6, "PBEsol": 17.7, "RPBE": 12.2}, "r²SCAN_at_the_highest_stress": {"mean_sideways_stress_GPa": 9.8, "shear_stress_on_the_plane_GPa": 0.2}, "r²SCAN_structures": {"most_stretched_bond": {"atoms": "Cu–Cu", "length_A": {"at_0_percent": 2.59, "at_the_highest_stress": 3.7}, "its_nearer_atom_from_a_boundary_A": 0.8}, "roomiest_hole": {"at_0_percent": {"radius_to_the_nearest_nucleus_A": 1.9, "that_atom's_first_distance_from_a_boundary_A": 1}, "at_the_highest_stress": {"radius_to_the_nearest_nucleus_A": 2.3, "that_atom's_first_distance_from_a_boundary_A": 1}, "at_15_percent_not_fully_relaxed": {"radius_to_the_nearest_nucleus_A": 2.9, "that_atom's_first_distance_from_a_boundary_A": 1}}, "largest_sideways_slip_between_neighbours_A": {"at_the_highest_stress": 0.4, "at_15_percent_not_fully_relaxed": 1.3}}}, "result": {"strength_GPa": {"r²SCAN": 15.6, "PBEsol": 17.7, "RPBE": 12.2}, "change_from_the_perfect_crystal_percent": {"r²SCAN": -30.2, "PBEsol": -24.3, "RPBE": -28.0}, "agreement": "The methods span 31% of the highest strength. In r²SCAN, PBEsol and RPBE it's weaker than the perfect crystal."}, "structure": {"about": "The bicrystal at its highest stress, relaxed in r²SCAN, in Cartesian Å. Its boundaries began near 0.5 and 0.0 of its height.", "cell": [[4.137, 3.87, 0.0], [-2.069, 3.87, 0.0], [0.0, 0.0, 27.74]], "atoms": ["Cu 3.38 3.11 0.82", "Cu 1.26 4.40 1.49", "Cu 1.29 1.93 1.99", "Cu -0.81 3.30 2.53", "Cu 3.33 4.66 3.04", "Cu 1.25 6.05 3.52", "Cu 1.23 3.56 4.08", "Cu -0.86 4.94 4.60", "Cu -0.88 2.43 5.12", "Cu 3.25 3.80 5.65", "Cu 1.17 5.18 6.17", "Cu 1.15 2.69 6.69", "Cu -0.93 4.06 7.20", "Cu 3.19 5.43 7.74", "Cu 1.10 6.80 8.27", "Cu 1.09 4.32 8.79", "Cu 1.08 1.82 9.33", "Cu -1.02 3.19 9.79", "Cu 3.11 4.57 10.35", "Cu 1.05 5.96 10.93", "Cu 1.00 3.45 11.37", "Cu -1.11 4.82 11.92", "Cu -0.83 2.50 13.10", "Cu 3.07 3.75 12.96", "Cu 0.93 5.05 13.39", "Cu -1.35 4.68 14.60", "Cu 0.72 3.31 15.26", "Cu 0.73 5.82 15.82", "Cu 2.84 4.46 16.29", "Cu -1.30 3.09 16.84", "Cu 0.78 1.70 17.33", "Cu 0.82 4.19 17.87", "Cu 2.90 2.82 18.39", "Cu 2.93 5.32 18.92", "Cu -1.19 3.94 19.45", "Cu 0.89 2.56 19.97", "Cu 0.92 5.06 20.49", "Cu 3.00 3.68 21.01", "Cu -1.12 2.31 21.54", "Cu 0.98 0.93 22.07", "Cu 0.99 3.42 22.58", "Cu 1.01 5.92 23.11", "Cu 3.10 4.55 23.62", "Cu -1.01 3.16 24.17", "Cu 1.09 1.79 24.71", "Cu 1.10 4.28 25.18", "Cu 3.20 2.91 25.75", "Cu 3.20 5.39 26.23", "Cu -0.94 4.01 26.79", "Cu 1.19 2.69 27.25"]}, "run_times": ["r²SCAN stresses of the perfect crystal, for its lattice, in VASP (1 atoms): 138 s on 16 vCPUs (AMD EPYC).", "PBEsol stresses of the perfect crystal, for its lattice, in VASP (1 atoms): 50 s on 16 vCPUs (AMD EPYC).", "RPBE stresses of the perfect crystal, for its lattice, in VASP (1 atoms): 86 s on 16 vCPUs (AMD EPYC).", "r²SCAN relaxation in VASP, 8 runs (50 atoms): 2,945 to 11,076 s each on 32 vCPUs (AMD EPYC).", "PBEsol relaxation in VASP, 11 runs (50 atoms): 665 to 7,848 s each on 32 vCPUs (AMD EPYC, Intel Xeon).", "RPBE relaxation in VASP, 11 runs (50 atoms): 680 to 4,564 s each on 32 vCPUs (AMD EPYC, Intel Xeon).", "r²SCAN relaxation in VASP, 15 runs (1 atoms): 86 to 298 s each on 16 vCPUs (AMD EPYC, Intel Xeon).", "PBEsol relaxation in VASP, 15 runs (1 atoms): 36 to 93 s each on 16 vCPUs (AMD EPYC, Intel Xeon).", "RPBE relaxation in VASP, 15 runs (1 atoms): 33 to 99 s each on 16 vCPUs (AMD EPYC, Intel Xeon)."]}